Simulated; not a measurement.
{"formula": "FrAgF4", "space_group": "Immm", "property": "effective masses", "method": {"name": "r²SCAN without spin–orbit coupling or phonons, as the bare bands' conductivity masses, averaged over each edge's carriers at 300 K", "program": "The DFT code and BoltzTraP2 26.3.1"}, "notes": ["A carrier's mass is the harmonic mean over directions.", "The distance to the next band is the least at one k-point, among the states within 0.1 eV of the edge.", "Spin–orbit coupling on its heavy atoms can change the masses markedly.", "Values are capped at 50 mₑ. A heavier mass is only rough, and the interpolation's noise can make it far too light.", "Coordinates of k are in the reciprocal axes of the conventional cell.", "The remaining notes are on the crystal's structure and ground state.", "Nearly all the compounds of Fr from which the hull is built are copies of like elements' compounds, so a missing competing phase is likelier than usual.", "In our tests on oxides and fluorides of Cu or Ag that is beyond divalent, the gap in r²SCAN was typically 45 to 65% narrower than HSE06's, which may itself be too wide."], "caution": "Some of these results are doubtful; see the notes after them.", "values": {"electron_mass_mₑ": 3.4, "electron_masses_by_direction_mₑ": {"along b": 1.1, "along c": "over 50", "along a": "over 50"}, "electron_density_of_states_mass_mₑ": 11, "effective_density_of_conduction_states_at_300_K_per_cm3": 9.3e+20, "conduction_bottom_at": "zone-boundary point k = (0, 0, 1)", "distance_to_the_next_conduction_band_eV": 0.14, "hole_mass_mₑ": 3.7, "hole_masses_by_direction_mₑ": {"along a": 2.3, "along b": 2.6, "along c": "over 50"}, "hole_density_of_states_mass_mₑ": 6.1, "effective_density_of_valence_states_at_300_K_per_cm3": 3.8e+20, "valence_top_at": "zone-boundary point k = (0.5, 0.5, 0)", "distance_to_the_next_valence_band_eV": 0.1}, "structure": {"cell": {"a": 5.345, "b": 6.514, "c": 13.103}, "sites": [["Fr", "4i", 0, 0, 0.2162], ["Ag", "2b", 0, 0.5, 0.5], ["Ag", "2d", 0.5, 0, 0.5], ["F", "4g", 0, 0.2056, 0], ["F", "4j", 0.5, 0, 0.353], ["F", "8l", 0, 0.2948, 0.3944]], "relaxed_in": "r²SCAN", "starting_structure": "a guess, made by putting other elements into another crystal's structure, with its cell estimated from like compounds, by learned potentials and a fit to DFT's volumes"}, "ground_state": {"method": "r²SCAN", "program": "dft", "energy_above_hull_meV_per_atom": 8, "magnetic_order": "none"}, "notes_on_the_results": {"notes": ["Electrons, whose edge lies at the zone-boundary point k = (0, 0, 1): 1.14 mₑ along b, 81 along c and 350 along a, with a harmonic mean of 3.36. Their density-of-states mass, with all bands and valleys, is 11.2 mₑ. At the edge's own wavevector, the next band lies 0.24 eV higher. Among the states within 0.1 eV of the edge, that vertical distance falls to about 0.14 eV.", "Holes, whose edge lies at the zone-boundary point k = (0.5, 0.5, 0): 2.32 mₑ along a, 2.65 along b and 680 along c, with a harmonic mean of 3.70. Their density-of-states mass, with all bands and valleys, is 6.11 mₑ. At the edge's own wavevector, the next band lies 0.18 eV lower. Among the states within 0.1 eV of the edge, that vertical distance falls to about 0.10 eV.", "The gap of these bands, 2.13 eV, is well under HSE06's with spin–orbit coupling, 3.66, so their edges may be other states than the real ones, or have other shapes.", "The remaining notes are on the crystal's structure and ground state.", "The crystal lies 8 meV per atom above another structure of this formula, one built by analogy with a form of LiAgF₄, in space group C2/c."], "on_the_method": {"known_error": "We have no test on bands as narrow as its electrons' and holes', whose masses depend strongly on the functional, and whose real carriers often hop as small polarons."}}, "run_times": {"this_property": ["r²SCAN single point with band energies, 2 runs (12 atoms, 48 k-points): 7 s (bands at 1 k-point) and 13 s (bands at 48 k-points) on 4 vCPUs (AMD EPYC).", "r²SCAN single point with band energies, 4 runs (12 atoms, 48 k-points): from 17 s (bands at 251 k-points) to 34 s (bands at 320 k-points) on 16 vCPUs (Intel Xeon), summing to 1.7 min.", "BoltzTraP2, band interpolation and Boltzmann transport (12 atoms, 9 bands, 541 irreducible k-points): 7 s on 4 vCPUs (Intel Xeon).", "Together these used 30 vCPU-minutes."]}}